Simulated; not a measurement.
{"series": "Pairs of an interstitial H with a defect on a site of O in zircon-type HfSiO4, at the charge +2", "what_changes": "the partner", "about": "These values are gathered from the members' own records, and the series may have further members that aren't given here. A pair of members is compared in the methods that have both. The methods disagree on it if two put it in opposite orders, each by more than any stated margin, and it's otherwise too close to tell if one is within that margin. Signs are counted likewise. A percentage is null where the mean size is within the margin. Agreement between methods doesn't show that they're right.", "quantities": [{"quantity": "the relaxation volume with the Fermi level tied to the conduction band's edge, in Å³", "methods_and_checks": ["Plane-wave PAW DFT, from supercells' stresses, with each method on its own lattice. Against measurements, and as a share of their mean size, HSE06 missed the volumes of 12 dopants in Si, Ge, GaAs and diamond by 20% on average, the pressure shifts of 16 levels in Si, Ge, GaAs and InP by 19%, and the traceless dipoles of 6 defects in Si and diamond by 26%, with every clear sign right. Most of those levels' shifts are largely the band's own. No other host was checked, and so no oxide or nitride."], "members": [{"member": "F on a site of O", "note": "In the search this pair lay above its separated parts at every Fermi level, so it isn't bound, and would last only while they can't move.", "HSE06": 11.6, "DD-r²SCAN": 11.2, "r²SCAN": 11.4}, {"member": "N on a site of O", "HSE06": 12.6, "DD-r²SCAN": 12.0, "r²SCAN": 12.4}], "agreement": {"margin": 0.7, "all methods": {"on_each_member's_sign": {"agree": 2, "disagree": 0}, "on_each_pair's_order": {"agree": 1, "disagree": 0}}, "DD-r²SCAN against HSE06": {"on_each_member's_sign": {"agree": 2, "disagree": 0}, "on_each_pair's_order": {"agree": 1, "disagree": 0}, "mean_difference": -0.5, "mean_absolute_difference_as_percent_of_the_mean_size": 4.1, "mean_absolute_difference_in_changes_between_members_as_percent_of_their_mean_size": 20.0}, "r²SCAN against HSE06": {"on_each_member's_sign": {"agree": 2, "disagree": 0}, "on_each_pair's_order": {"agree": 1, "disagree": 0}, "mean_difference": -0.2, "mean_absolute_difference_as_percent_of_the_mean_size": 1.7, "mean_absolute_difference_in_changes_between_members_as_percent_of_their_mean_size": 0.0}}}]}